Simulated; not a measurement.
{"formula": "Pb4Zr2Ta2O13", "space_group": "P1", "property": "band gap", "method": {"name": "HSE06, without phonons or spin–orbit coupling, but for the values that name the coupling", "program": "dft", "known_error": "In our tests on 25 oxides of early transition metals to which it gave 2 to 4 eV, HSE06 missed the measured gap, mostly an edge of absorption, by 0.4 eV on average, and was usually too wide."}, "notes": ["The change that spin–orbit coupling makes to the gap is from HSE06 made self-consistent with it.", "Coordinates of k are in the reciprocal axes of the conventional cell."], "caution": "The crystal's structure or ground state is in some doubt; see the notes after the results.", "structure": {"cell": {"a": 7.605, "b": 7.61, "c": 7.609, "alpha": 90.02, "beta": 119.96, "gamma": 119.99}, "sites": [["Pb", "1a", 0, 0, 0], ["Pb", "1a", -0.0403, 0.48, 0.0283], ["Pb", "1a", 0.4498, 0.5188, -0.0183], ["Pb", "1a", 0.502, 0.5006, 0.5016], ["Zr", "1a", -0.0349, 0.4975, 0.5009], ["Zr", "1a", 0.4647, 0.9978, 0.0011], ["Ta", "1a", -0.0302, 1.0023, 0.4966], ["Ta", "1a", 0.4717, 0.9953, 0.5045], ["O", "1a", 0.0964, 0.3035, 0.5743], ["O", "1a", 0.1915, 0.0538, 0.8155], ["O", "1a", 0.2107, 0.0564, 0.4413], ["O", "1a", 0.2268, 0.3699, 0.1323], ["O", "1a", 0.218, 0.6873, 0.424], ["O", "1a", 0.2295, 0.6672, 0.8309], ["O", "1a", 0.3264, 0.9451, 0.1889], ["O", "1a", 0.6009, 0.0706, 0.8088], ["O", "1a", 0.6888, 0.3074, 0.5497], ["O", "1a", 0.7112, 0.9386, 0.5596], ["O", "1a", 0.7164, 0.9237, 0.195], ["O", "1a", 0.7357, 0.32, 0.1783], ["O", "1a", 0.8217, 0.6832, 0.4454]], "relaxed_in": "r²SCAN", "starting_structure": "a guess, made by putting other elements into another crystal's structure, and relaxing or resizing it with learned potentials"}, "values": {"band_gap_eV": 2.84, "gap_type": "indirect", "valence_top_at": "zone-boundary point k = (0, 0.5, 0)", "conduction_bottom_at": "Γ", "least_direct_gap_eV": 3.42, "least_direct_gap_at": "Γ", "band_gap_with_spin_orbit_eV": 2.73, "least_direct_gap_with_spin_orbit_eV": 3.29}, "ground_state": {"method": "r²SCAN", "program": "dft", "energy_above_hull_meV_per_atom": 0, "band_gap_eV": 2.26, "band_gap_with_spin_orbit_eV": 2.14, "magnetic_order": "none"}, "notes_on_the_results": {"notes": ["The remaining notes are on the crystal's structure and ground state.", "The crystal's relaxation moved far from the starting structure.", "The crystal's structure is within 0.1 Å of space group Cm."]}, "run_times": {"this_property": ["HSE06 single point with band energies, 2 runs (21 atoms, 3×3×3 k-mesh): 3.0 min (bands at 4 k-points) and 3.4 min (bands at 2 k-points) on 16 vCPUs.", "HSE06+SOC single point with band energies (21 atoms, 3×3×3 k-mesh, bands at 2 k-points): 23 min on 32 vCPUs (AMD EPYC).", "Together these used 14 vCPU-hours."]}}